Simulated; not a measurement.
{"formula": "Ag5BiF8", "space_group": "I-4", "property": "Bader charges", "method": {"name": "r²SCAN, with Bader's analysis of the density", "program": "our DFT code", "known_error": "In our tests on over 100 crystals, our DFT code's and VASP's mean charges of an element differed by 0.01 e in the median, and by about 0.3 e at most, in perchlorates, where our DFT code's match a calculation with all the electrons."}, "notes": ["A Bader charge is not an oxidation state: in a salt it's usually smaller, and in an alloy it also counts how the atoms share the space.", "Our own script averages the atoms' charges, and gives any maximum of the density on a bond between two like atoms of a non-metal or metalloid to those atoms.", "The values leave out spin–orbit coupling.", "The remaining notes are on the crystal's structure and ground state.", "r²SCAN puts Cu's and Ag's filled d levels too high, so such a compound's gap is typically 1 to 2 eV too narrow, and can close."], "values": {"mean_charges_e": {"Ag": 0.76, "Bi": 2.25, "F": -0.76}, "mean_basin_volumes_Å3": {"Ag": 17.2, "Bi": 15.1, "F": 11.9}}, "structure": {"cell": {"a": 7.301, "c": 7.365}, "sites": [["Ag", "2a", 0, 0, 0], ["Ag", "8g", 0.0927, 0.2504, 0.6635], ["Bi", "2c", 0, 0.5, 0.25], ["F", "8g", 0.0478, 0.3214, 0.9834], ["F", "8g", 0.0706, 0.2009, 0.3345]], "relaxed_in": "r²SCAN", "starting_structure": "a guess, made by putting other elements into another crystal's structure, and relaxing or resizing it with learned potentials"}, "ground_state": {"method": "r²SCAN", "program": "our DFT code", "energy_above_hull_meV_per_atom": 1, "magnetic_order": "none"}, "run_times": {"this_property": ["Our DFT code, r²SCAN single point with Bader charges (14 atoms, 192 k-points): 21 s on 4 vCPUs (AMD EPYC)."]}}